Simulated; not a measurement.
{"formula": "Ca3CrN4", "space_group": "Pmn2_1", "property": "elastic stiffness", "method": {"name": "r²SCAN, from the stresses under strains of about 1% with the atoms relaxed, at 0 K", "program": "dft", "known_error": "In our tests of r²SCAN on semiconductors and insulators without moments, the bulk modulus was typically 6% from the measured one (167 crystals), and the shear modulus 4%, mostly too high (57)."}, "notes": ["The constants are the independent ones, in Voigt's notation, with x along a and y in the plane of a and b.", "The remaining notes are on the crystal's structure and ground state.", "The gap in r²SCAN is typically 20 to 30% too narrow, by our tests."], "structure": {"cell": {"a": 7.447, "b": 6.472, "c": 5.135}, "sites": [["Ca", "2a", 0, 0.141, 0], ["Ca", "4b", 0.2423, 0.3265, 0.4999], ["Cr", "2a", 0, 0.8202, 0.4475], ["N", "2a", 0, 0.0871, 0.5213], ["N", "2a", 0, 0.8135, 0.1182], ["N", "4b", 0.2023, 0.6924, 0.5313]], "relaxed_in": "r²SCAN", "starting_structure": "a guess, made by putting other elements into a known structure and scaling its cell"}, "values": {"bulk_modulus_GPa": null, "shear_modulus_GPa": null, "young_modulus_GPa": null, "poisson_ratio": null, "elastically_stable": false, "elastic_constants_GPa": {"C11": 137, "C12": 104, "C13": 67.9, "C22": 148, "C23": 65.8, "C33": 111, "C44": 54.2, "C55": 56.5, "C66": -8.9}, "density_g_per_cm3": 3.06}, "ground_state": {"method": "r²SCAN", "program": "dft", "energy_above_hull_meV_per_atom": 110, "magnetic_order": "none"}, "notes_on_the_results": {"notes": ["The crystal is mechanically unstable, and has no moduli: the strain ε₆ lowers its energy.", "The remaining notes are on the crystal's structure and ground state.", "The crystal lies 110 meV per atom above another structure of this formula, one built by analogy with a form of Sr₃CrN₄, in space group Pbca."]}, "run_times": {"this_property": ["r²SCAN relaxation in a fixed cell for the elastic constants, 7 runs (16 atoms, 72 k-points): from 16 s (3 steps) to 32 s (5 steps) on 16 vCPUs (Intel Xeon), summing to 2.9 min."]}}